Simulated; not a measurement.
{"material": "amorphous Si₆₇Ta₂₄Y₉ oxynitride with 18% N", "family": "silicate, aluminate and oxynitride glasses", "design": {"Al": 0, "Mg": 0, "Sr": 0, "La": 0, "Y": 9, "Sc": 0, "Ta": 24, "Ti": 0, "nitrogen": 18}, "nominal_atomic_percent": {"Si": 23.07, "Ta": 8.27, "Y": 3.1, "O": 53.76, "N": 11.8}, "method": "One small cell of this glass, which a learned potential quenched from the melt. r²SCAN in the DFT code relaxed the atoms without spin, in a cell whose volume the potential had set, and HSE06 was run on the result. A gap lies between a cell's highest filled and lowest empty levels at Γ, so tail and defect states count. The formation energy is from the elements' crystals and O₂ and N₂ molecules, with no correction. The quench is many orders of magnitude faster than any real melt's, and the glass has no hydrogen or pores, so a deposited film may be denser or lighter. This composition may crystallise, unmix or lose nitrogen when it is really melted.", "check_against_measurements": "None of these values has been checked against measurements.", "atoms_in_the_cell": {"N": 10, "O": 41, "Si": 19, "Ta": 6, "Y": 2}, "shows_crystalline_order": false, "formation_energy_ev_per_atom": -2.555, "r2scan_gap_ev": 2.998, "hse06_gap_ev": 3.935, "relaxation": {"converged": true, "steps": 7, "energy_change_ev": -0.273, "largest_force_left_ev_per_angstrom": 0.057}, "structure_from_the_learned_potential": {"cubic_cell_side_angstrom": 10.412, "positions_angstrom": {"N": [[4.605, 7.917, 0.804], [4.968, 8.189, 6.001], [0.85, 4.613, 6.787], [3.121, 6.254, 5.83], [5.185, 3.796, 2.134], [5.529, 8.321, 3.404], [3.341, 0.73, 6.783], [9.45, 9.333, 9.962], [3.074, 3.498, 6.519], [3.325, 5.202, 0.412]], "O": [[1.121, 0.29, 5.274], [8.888, 9.656, 7.176], [7.841, 6.919, 9.624], [0.701, 5.621, 10.008], [4.905, 2.227, 4.842], [0.586, 1.153, 0.286], [10.282, 9.945, 2.186], [4.224, 8.537, 8.596], [9.004, 3.598, 5.512], [0.558, 5.385, 2.197], [1.845, 7.441, 0.993], [9.558, 7.197, 1.145], [5.715, 5.861, 7.906], [9.291, 6.151, 5.733], [8.369, 1.105, 0.877], [3.048, 10.062, 0.118], [6.91, 3.853, 9.98], [6.208, 0.017, 5.138], [1.066, 9.881, 7.905], [3.407, 6.326, 2.703], [10.296, 8.504, 4.571], [2.277, 0.596, 2.664], [7.623, 1.953, 4.105], [5.535, 10.338, 9.835], [6.436, 6.232, 1.911], [0.912, 1.902, 7.346], [5.447, 2.06, 7.381], [2.557, 8.5, 3.915], [7.556, 8.188, 5.283], [7.615, 4.408, 3.313], [8.657, 4.723, 7.823], [10.13, 7.682, 7.767], [10.024, 3.152, 3.184], [5.73, 0.93, 2.608], [7.292, 8.574, 1.181], [5.385, 5.67, 4.235], [3.819, 2.367, 0.448], [1.778, 4.432, 4.24], [2.018, 3.607, 9.078], [2.808, 6.205, 8.464], [2.146, 3.275, 1.962]], "Si": [[8.559, 3.278, 3.993], [0.536, 6.439, 0.989], [6.013, 7.801, 1.86], [6.13, 8.806, 4.88], [2.246, 4.794, 5.742], [9.688, 0.219, 0.775], [10.019, 9.241, 8.319], [6.098, 4.969, 2.93], [1.678, 0.547, 6.811], [3.741, 3.802, 1.347], [3.349, 6.772, 1.16], [6.085, 1.347, 4.1], [4.191, 2.202, 6.356], [4.393, 9.213, 10.113], [0.977, 4.025, 2.92], [1.674, 3.29, 7.523], [2.199, 5.163, 9.537], [9.601, 4.745, 6.474], [8.513, 8.028, 0.238]], "Ta": [[9.268, 8.016, 6.015], [4.024, 7.147, 4.294], [1.162, 9.709, 3.669], [7.249, 5.26, 8.915], [4.228, 6.942, 7.374], [2.351, 1.19, 0.924]], "Y": [[5.328, 10.34, 7.508], [6.329, 1.834, 0.771]]}}, "structure_relaxed_by_dft": {"cubic_cell_side_angstrom": 10.412, "positions_angstrom": {"N": [[4.608, 7.918, 0.756], [4.978, 8.166, 5.991], [0.826, 4.576, 6.785], [3.118, 6.26, 5.863], [5.201, 3.788, 2.129], [5.528, 8.313, 3.392], [3.39, 0.741, 6.785], [9.463, 9.341, 9.96], [3.06, 3.485, 6.506], [3.286, 5.175, 0.435]], "O": [[1.178, 0.252, 5.296], [8.986, 9.679, 7.144], [7.83, 6.952, 9.582], [0.672, 5.588, 9.991], [4.898, 2.255, 4.823], [0.592, 1.163, 0.322], [10.302, 9.943, 2.201], [4.163, 8.616, 8.572], [8.98, 3.617, 5.505], [0.566, 5.375, 2.194], [1.841, 7.411, 0.974], [9.545, 7.165, 1.12], [5.641, 5.902, 7.911], [9.283, 6.166, 5.758], [8.374, 1.097, 0.901], [3.037, 10.098, 0.131], [6.863, 3.981, 9.995], [6.163, 0.041, 5.143], [1.124, 9.833, 7.93], [3.506, 6.36, 2.672], [10.321, 8.476, 4.578], [2.313, 0.577, 2.703], [7.596, 1.975, 4.08], [5.53, 10.358, 9.844], [6.407, 6.232, 1.89], [0.935, 1.855, 7.357], [5.483, 2.094, 7.348], [2.562, 8.472, 3.9], [7.541, 8.247, 5.29], [7.624, 4.423, 3.288], [8.616, 4.693, 7.819], [10.123, 7.661, 7.763], [10.016, 3.151, 3.192], [5.723, 0.907, 2.609], [7.295, 8.567, 1.16], [5.388, 5.622, 4.237], [3.819, 2.359, 0.473], [1.776, 4.454, 4.241], [2.015, 3.585, 9.06], [2.82, 6.198, 8.521], [2.141, 3.231, 1.995]], "Si": [[8.544, 3.289, 3.987], [0.529, 6.41, 0.969], [6.009, 7.803, 1.838], [6.104, 8.839, 4.864], [2.233, 4.793, 5.751], [9.696, 0.215, 0.803], [10.061, 9.209, 8.319], [6.113, 4.963, 2.904], [1.731, 0.509, 6.85], [3.746, 3.784, 1.361], [3.35, 6.77, 1.129], [6.059, 1.367, 4.094], [4.211, 2.22, 6.338], [4.372, 9.245, 10.1], [0.972, 4.012, 2.925], [1.668, 3.261, 7.508], [2.174, 5.127, 9.542], [9.574, 4.754, 6.477], [8.519, 8.031, 0.221]], "Ta": [[9.253, 8.043, 6.005], [4.092, 7.071, 4.308], [1.188, 9.666, 3.713], [7.206, 5.307, 8.87], [4.173, 6.996, 7.393], [2.338, 1.193, 0.992]], "Y": [[5.367, 10.394, 7.507], [6.315, 1.833, 0.801]]}}, "run_times": ["a learned potential's quench at 7 K/ps in LAMMPS, 4 melts to a run, 4 runs (398 to 403 atoms): 2,854 to 4,070 s each on 4 vCPUs (AMD EPYC, Intel Xeon).", "a learned potential's quench of 6 small cells in LAMMPS (78 atoms): 203 s on 4 vCPUs (AMD EPYC).", "r²SCAN relaxation, 6 runs (78 to 81 atoms): 22 to 74 s each on 16 vCPUs (AMD EPYC, Intel Xeon).", "r²SCAN single point, 6 runs (78 to 81 atoms): 8 to 14 s each on 16 vCPUs (AMD EPYC, Intel Xeon).", "HSE06 single point, 6 runs (78 to 81 atoms): 14 to 33 s each on 16 vCPUs (AMD EPYC, Intel Xeon)."]}